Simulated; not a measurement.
{"property": "local vibrational modes of a defect", "host": "silicon", "formula": "Si", "defect": "an interstitial N paired with an interstitial O", "symbol": "N_i–O_i", "charge": "+1", "space_group_of_the_host": "Fd-3m", "series": ["Local modes of an interstitial N paired with another defect, in silicon", "Local modes of N_i–O_i in silicon, by charge", "Local modes of N_i–O_i(+1) across hosts"], "method": "Every value is calculated by DFT, and not measured, in the plane-wave PAW program VASP 6.6.1, and is in the meta-GGA r²SCAN unless it's under another method's name. The cell has 216 sites, on the lattice of r²SCAN in our DFT code, with one mean-value k-point, a cutoff of 500 eV and the PAW files N_GW_new, O_GW_new and Si. Its charge has a uniform background, and its forces no correction for that. Each run began with a rough one in PBEsol, from neutral atoms, whose mismatch in charge can set off a BRMIX warning there. The form and spin that it starts from were the lowest at this charge in HSE06, in a search of many sites, shapes and spins in our DFT code, on an earlier build, in which this charge is stable for some Fermi levels. That leaves out states whose carrier spreads into the host's bands. Such a search misses a lower form in about 4% of cases. r²SCAN relaxed that start, and moved each light atom (N#1 and O#2) by ±0.02 Å along three axes. The other force constants began as the perfect supercell's in r²SCAN, with guessed springs for new bonds. Those that a local mode needs were then calculated, by further moves along it, until at least 95% of it lay along calculated moves. That analysis is by our own code. To compare methods, r²SCAN, the screened hybrid HSE06 and the GGAs PBEsol and RPBE were each set to relax the defect in a cell of 64 sites with one k-point, and to move it there along the highest of those modes, up to three (only the highest of a degenerate set), allowing for a small change in their shape. All keep that one lattice. Each method's own would change its values. There is no dispersion term, spin–orbit coupling, temperature or zero-point expansion of the lattice.", "lab_check": "For modes of heavier atoms, r²SCAN passed a check against 45 measured lines in semiconductors, with none in an oxide. It found no mode for one. Its harmonic values of the rest were 2.0% off on average and 9% at worst, and its changes between defects in one host were 8% off, with the right sign in 269 of the 270 that were over 3%. HSE06 was about 2% off, and PBEsol and RPBE 3 to 4% too low. Over both H and heavier atoms, 45 isotope shifts were 4.6% off. Most of the measured lines were read in abstracts, reviews and tables, and no mode in a gap of the host's bands was among them.", "known_error": "In four defects in silicon, a 2×2×2 k-mesh changed the local modes in this cell by at most 1.3%. But it changed the two of H beside Pt by 6% and 25%, and H beside Ag didn't converge on it, so a defect with a deep level and a soft bond can be much further off. Harder PAW files at 950 eV changed 115 defects' modes by 0.5% on average and 7% at most. Moving every atom changed three defects' by at most 0.2%. A mode near a band's edge can count as local in one cell and not in another, and one can be missed if it's weakly localised, above all in a gap, or if it lies mostly on a displaced neighbour. Under 1,000 cm⁻¹ HSE06's values, which come from its forces, are now and then rough. ", "definitions": "A local mode here lies outside the perfect crystal's phonon bands (over 1% above their top, or in a gap and 2.5% clear of them), and has at least 30% of its kinetic energy on the light atoms and their neighbours. The defect's other atoms may have modes of their own, which are given apart, and only where they were calculated and lie over 2% above the bands. The point group is that of the atoms within about 3 Å of the defect, to 0.05 Å. Modes that it makes degenerate are given as one, at their mean, since the cell's shape and its k-points can split them, and can lower the point group too. Wavenumbers are harmonic unless they're called anharmonic, and are for each element's commonest isotope. Whether a mode shows in infrared absorption or Raman scattering isn't calculated. A light atom's force constants and own wavenumbers are with every other atom held, along its three principal axes, and aren't lines of a spectrum. Its quartiles are those of the wavenumbers among which its kinetic energy along that axis is shared once all atoms move. Inside the host's bands these are rough, since they rest mostly on the perfect crystal's force constants, and are no sharp lines. A small v is a vacancy.", "structure_in_r²SCAN": {"shape": "One N lies between the sites, with 3 Si at 1.72 to 1.75 Å. One O lies between the sites, with 3 Si at 1.76 to 1.83 Å. Those two atoms are 2.42 Å apart. Of the host's other atoms, these have drawn apart: Si–Si from 2.36 to 3.20 Å and Si–Si from 2.36 to 3.09 Å.", "point_group": "Cs", "atoms_Å": {"N#1": "0.000 0.000 0.000", "O#2": "-1.595 1.587 0.887", "Si#3": "-0.405 0.401 1.619", "Si#4": "-1.116 1.114 -0.742", "Si#5": "1.190 -1.189 -0.496", "Si#6": "-2.804 2.800 1.385", "Si#7": "-2.889 0.029 -1.748", "Si#8": "1.282 1.590 2.658", "Si#9": "-1.594 -1.284 2.659", "Si#10": "-0.027 2.886 -1.748"}, "largest_force_left_eV/Å": 0.007}, "electrons_in_r²SCAN": {"net_spin_μB": 0, "least_gap_within_one_spin_at_the_k_point_eV": 1.08, "energies_of_other_net_spins_above_it_unrelaxed_with_64_sites_and_one_k_point_eV": {"2 μB": 1.27}}, "top_of_the_host's_phonon_bands_in_r²SCAN": "519 cm⁻¹, from the force constants of a perfect cell of 216 sites.", "local_modes": [{"r²SCAN_wavenumber_cm⁻¹": 1008, "degeneracy": 1, "lies": "94% above the host's phonon bands", "shares_of_its_kinetic_energy": {"N#1": 0.82, "Si#5": 0.06, "O#2": 0.05, "Si#3": 0.04, "Si#4": 0.03}, "moves_for_a_longest_of_1": {"N#1": "-0.64 0.64 0.42", "O#2": "0.15 -0.15 -0.08", "Si#3": "0.05 -0.04 -0.15", "Si#4": "0.08 -0.08 0.04", "Si#5": "0.13 -0.13 -0.06"}, "changes_of_bonds_with_those_moves": {"N#1–Si#3": -0.86, "N#1–Si#4": -0.77, "N#1–Si#5": 1.18, "O#2–Si#4": -0.15, "O#2–Si#6": 0.26, "O#2–Si#3": -0.16}, "direction_of_N#1's_move": "10° from a ⟨111⟩ direction", "isotopes_in_r²SCAN": [{"change": "¹⁵N in place of ¹⁴N at N#1", "wavenumber_cm⁻¹": 980, "shift_cm⁻¹": -27.8}, {"change": "¹⁸O in place of ¹⁶O at O#2", "wavenumber_cm⁻¹": 1005, "shift_cm⁻¹": -2.4}], "by_method_with_64_sites_and_one_k_point_cm⁻¹": {"r²SCAN": 1011, "HSE06": 1022, "PBEsol": 987, "RPBE": 981}, "methods'_range_as_%_of_their_mean": 4.0}, {"r²SCAN_wavenumber_cm⁻¹": 817, "degeneracy": 1, "lies": "57% above the host's phonon bands", "shares_of_its_kinetic_energy": {"N#1": 0.69, "Si#3": 0.19, "Si#4": 0.08, "O#2": 0.03}, "moves_for_a_longest_of_1": {"N#1": "-0.29 0.30 -0.91", "O#2": "0.09 -0.09 -0.15", "Si#3": "-0.05 0.05 0.36", "Si#4": "0.13 -0.13 0.15", "Si#5": "0.05 -0.05 0.02"}, "changes_of_bonds_with_those_moves": {"N#1–Si#3": 1.09, "N#1–Si#4": -0.99, "N#1–Si#5": 0.2, "O#2–Si#4": -0.26, "O#2–Si#6": 0.19}, "direction_of_N#1's_move": "24° from a ⟨100⟩ direction", "isotopes_in_r²SCAN": [{"change": "¹⁵N in place of ¹⁴N at N#1", "wavenumber_cm⁻¹": 798, "shift_cm⁻¹": -18.7}, {"change": "¹⁸O in place of ¹⁶O at O#2", "wavenumber_cm⁻¹": 816, "shift_cm⁻¹": -1.1}, {"change": "³⁰Si in place of ²⁸Si at Si#3", "wavenumber_cm⁻¹": 812, "shift_cm⁻¹": -5.1}], "by_method_with_64_sites_and_one_k_point_cm⁻¹": {"r²SCAN": 820, "HSE06": 831, "PBEsol": 795, "RPBE": 792}, "methods'_range_as_%_of_their_mean": 4.8}, {"r²SCAN_wavenumber_cm⁻¹": 717, "degeneracy": 1, "lies": "38% above the host's phonon bands", "shares_of_its_kinetic_energy": {"O#2": 0.78, "Si#4": 0.1, "N#1": 0.05, "Si#6": 0.04}, "moves_for_a_longest_of_1": {"N#1": "0.17 -0.17 0.12", "O#2": "0.59 -0.58 -0.56", "Si#3": "-0.07 0.07 0.05", "Si#4": "-0.18 0.17 0.11", "Si#5": "-0.04 0.04 0.01", "Si#6": "-0.11 0.11 0.07"}, "changes_of_bonds_with_those_moves": {"N#1–Si#4": 0.45, "N#1–Si#5": -0.24, "O#2–Si#4": -1.03, "O#2–Si#6": 1.12, "O#2–Si#3": -0.6}, "direction_of_O#2's_move": "1° from a ⟨111⟩ direction", "isotopes_in_r²SCAN": [{"change": "¹⁵N in place of ¹⁴N at N#1", "wavenumber_cm⁻¹": 715, "shift_cm⁻¹": -1.4}, {"change": "¹⁸O in place of ¹⁶O at O#2", "wavenumber_cm⁻¹": 684, "shift_cm⁻¹": -32.5}, {"change": "³⁰Si in place of ²⁸Si at Si#4", "wavenumber_cm⁻¹": 714, "shift_cm⁻¹": -2.4}], "by_method_with_64_sites_and_one_k_point_cm⁻¹": {"r²SCAN": 722, "HSE06": 728, "PBEsol": 701, "RPBE": 691}, "methods'_range_as_%_of_their_mean": 5.2}, {"r²SCAN_wavenumber_cm⁻¹": 614, "degeneracy": 1, "lies": "18% above the host's phonon bands", "shares_of_its_kinetic_energy": {"Si#4": 0.5, "Si#3": 0.21, "O#2": 0.11, "Si#5": 0.07, "Si#6": 0.03, "Si#7": 0.03, "Si#10": 0.03}, "moves_for_a_longest_of_1": {"N#1": "-0.10 0.10 0.10", "O#2": "0.22 -0.22 0.53", "Si#3": "0.07 -0.07 0.64", "Si#4": "-0.28 0.28 -0.92", "Si#5": "0.26 -0.26 -0.12", "Si#6": "-0.16 0.16 -0.01", "Si#7": "0.20 0.04 0.10", "Si#8": "-0.11 -0.02 -0.09", "Si#9": "0.02 0.11 -0.08", "Si#10": "-0.04 -0.20 0.10"}, "changes_of_bonds_with_those_moves": {"N#1–Si#3": 0.43, "N#1–Si#4": 0.67, "N#1–Si#5": 0.55, "O#2–Si#4": 1.07, "O#2–Si#6": 0.36, "O#2–Si#3": -0.15}, "isotopes_in_r²SCAN": [{"change": "¹⁸O in place of ¹⁶O at O#2", "wavenumber_cm⁻¹": 611, "shift_cm⁻¹": -3.2}, {"change": "³⁰Si in place of ²⁸Si at Si#4", "wavenumber_cm⁻¹": 604, "shift_cm⁻¹": -10.3}]}, {"r²SCAN_wavenumber_cm⁻¹": 541, "degeneracy": 1, "lies": "4% above the host's phonon bands", "motion": "It's mostly a motion of other atoms, with under a tenth of its kinetic energy on N#1 and O#2.", "shares_of_its_kinetic_energy": {"Si#4": 0.26, "Si#3": 0.17, "Si#10": 0.13, "Si#7": 0.13, "Si#8": 0.09, "Si#9": 0.08}, "moves_for_a_longest_of_1": {"N#1": "-0.04 -0.04 0.00", "Si#3": "-0.58 -0.59 -0.01", "Si#4": "0.72 0.69 -0.01", "Si#5": "0.04 0.07 0.01", "Si#6": "-0.05 -0.02 -0.01", "Si#7": "-0.63 -0.27 -0.13", "Si#8": "0.49 0.29 0.10", "Si#9": "0.26 0.49 -0.11", "Si#10": "-0.28 -0.63 0.15"}}, {"r²SCAN_wavenumber_cm⁻¹": 532, "degeneracy": 1, "lies": "2% above the host's phonon bands", "shares_of_its_kinetic_energy": {"O#2": 0.33, "Si#5": 0.17, "Si#4": 0.1, "Si#6": 0.09, "Si#3": 0.07, "N#1": 0.02}, "moves_for_a_longest_of_1": {"N#1": "0.02 -0.02 0.27", "O#2": "-0.47 0.46 -0.75", "Si#3": "-0.02 0.00 0.35", "Si#4": "-0.24 0.31 0.19", "Si#5": "0.34 -0.35 -0.25", "Si#6": "0.29 -0.25 0.12", "Si#7": "-0.08 0.00 0.05", "Si#8": "0.03 -0.16 -0.07", "Si#9": "0.15 0.00 -0.06", "Si#10": "-0.02 0.02 0.07"}, "changes_of_bonds_with_those_moves": {"N#1–Si#4": 0.4, "N#1–Si#5": 0.59, "O#2–Si#4": -0.76, "O#2–Si#6": -0.76, "O#2–Si#3": 1.04}, "direction_of_O#2's_move": "13° from a ⟨111⟩ direction", "isotopes_in_r²SCAN": [{"change": "¹⁵N in place of ¹⁴N at N#1", "wavenumber_cm⁻¹": 532, "shift_cm⁻¹": -0.4}, {"change": "¹⁸O in place of ¹⁶O at O#2", "wavenumber_cm⁻¹": 525, "shift_cm⁻¹": -7.6}]}], "light_atoms_in_r²SCAN": [{"atom": "N#1", "neighbours_Å": {"Si#3": 1.717, "Si#4": 1.743, "Si#5": 1.753}, "principal_axes": [{"axis": "-0.65 0.64 0.41", "force_constant_eV/Å²": 44.3, "own_wavenumber_cm⁻¹": 927, "quartiles_cm⁻¹": [1010, 1010, 1010]}, {"axis": "-0.28 0.29 -0.91", "force_constant_eV/Å²": 25.8, "own_wavenumber_cm⁻¹": 707, "quartiles_cm⁻¹": [480, 820, 820]}, {"axis": "0.71 0.71 0.00", "force_constant_eV/Å²": 4.58, "own_wavenumber_cm⁻¹": 298, "quartiles_cm⁻¹": [270, 280, 320]}]}, {"atom": "O#2", "neighbours_Å": {"Si#4": 1.762, "Si#6": 1.783, "Si#3": 1.833}, "principal_axes": [{"axis": "-0.60 0.60 0.53", "force_constant_eV/Å²": 28.0, "own_wavenumber_cm⁻¹": 690, "quartiles_cm⁻¹": [720, 720, 720]}, {"axis": "0.37 -0.38 0.85", "force_constant_eV/Å²": 13.1, "own_wavenumber_cm⁻¹": 471, "quartiles_cm⁻¹": [410, 500, 530]}, {"axis": "0.71 0.71 0.01", "force_constant_eV/Å²": 4.61, "own_wavenumber_cm⁻¹": 280, "quartiles_cm⁻¹": [270, 270, 310]}]}], "bonds_by_method_with_64_sites_and_one_k_point_Å": {"mean from N#1 to Si#3, Si#4 and Si#5": {"r²SCAN": 1.736, "HSE06": 1.733, "PBEsol": 1.744, "RPBE": 1.748}, "mean from O#2 to Si#4 and Si#6": {"r²SCAN": 1.77, "HSE06": 1.768, "PBEsol": 1.779, "RPBE": 1.787}}, "host_crystal": {"primitive_cell_Å": ["0.0000 2.7221 -2.7221", "-2.7221 -2.7221 0.0000", "0.0000 2.7221 2.7221"], "supercell_matrices": {"216 sites": [[-3, -6, -3], [-3, 0, 3], [-3, 0, -3]], "64 sites": [[-2, -4, -2], [-2, 0, 2], [-2, 0, -2]]}}, "run_times": ["r²SCAN relaxation, force constants and local modes, in VASP, in the main cell (218 atoms): 11,474 s on 32 vCPUs (AMD EPYC).", "r²SCAN relaxation and displacements, in VASP, in the small cell (66 atoms): 429 s on 16 vCPUs (AMD EPYC).", "HSE06 relaxation and displacements, in VASP, in the small cell (66 atoms): 1,038 s on 16 vCPUs (AMD EPYC).", "PBEsol relaxation and displacements, in VASP, in the small cell (66 atoms): 133 s on 16 vCPUs (Intel Xeon).", "RPBE relaxation and displacements, in VASP, in the small cell (66 atoms): 204 s on 16 vCPUs (AMD EPYC).", "r²SCAN single point at another spin, in VASP, in the small cell (66 atoms): 117 s on 16 vCPUs (AMD EPYC)."]}